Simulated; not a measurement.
{"capacitor": "A film of tetragonal (P4₂/nmc) ZrO₂ (100), 8 cation planes thick, at the polar bulk's lattice, between N-ended TiN(111) electrodes", "model": "It's a periodic stack at 0 K, which starts as one domain with abrupt, coherent interfaces, though the search may move their outermost anions. One slab of the electrode joins the film's top to the next image's bottom, which shorts the capacitor. The cell's area is 80.0 Å², each plane has 6 of the film's cations, and the electrodes are strained onto it. Below, the bulk is a crystal that is held at the film's lattice in the plane, and relaxed across it. Unless a change is named, the film starts stoichiometric, with each face ending in half of a plane of O, one for each outermost cation. The face's indices are those of the fluorite's cube, and the fourfold axis lies in the plane, along the polar bulk's long axis. Polarisation is counted from the cubic fluorite's, with every O kept between its two planes of cations.", "method": "Plane-wave PAW DFT in VASP 6.6.1 at 520 eV, with 2 irreducible k-points, Gaussian smearing of 0.15 eV and no spin. For each face the learned potential PET-MAD proposed structures, from a basin-hopping search of the registry and the outermost atoms' places, at one orientation of the electrode. Where it found several low ones, they were ranked by three DFT steps each, in a film of 6 cation planes whose middle was held as in the bulk. The whole stack's atoms and its third cell vector were then relaxed in r²SCAN+rVV10, with PET-MAD proposing the steps. Every other method is a single point on that structure. A barrier is the distance from the Fermi level to the film's band edge, extrapolated to its outermost cations along the straight line of the electrostatic potential at its middle's atoms, whose slope is the field. In a polar (001) fluorite that line is fitted with a tail from each face, which falls to 31% a plane, so its field is the one that the middle would have without the faces' distortions. r²SCAN+rVV10's edges are those of a crystal that repeats the film's middle, on a Γ-centred mesh and without spin–orbit coupling. Each other method's edges are those, moved by its difference from r²SCAN+rVV10 in the bulk. r²SCAN+rVV10, PBEsol, LDA and RPBE, whose gaps are too small, are each self-consistent in the whole stack, as is TASK, whose gap is wider. The values with HSE06's edges keep r²SCAN+rVV10's potential and Fermi level in the stack. The polarisation is the Berry phase of the crystal that repeats the middle, and the displacement field adds the electrons' response to the film's field, by PBEsol's optical permittivity. A layer's offset is null where it lacks a fifth or more of the bulk's anions. A contact is a pair within 1.2 times the sum of its covalent radii, and isn't a bond where anions lie between two metals.", "known_errors": "These ideal interfaces miss our marks against measured ones, which are rough, oxidised and full of defects. Our 52 barriers with HSE06's edges are a mean of 0.6 eV (28%) off, counting three that we couldn't calculate as wholly wrong, and their changes between electrodes 0.47 eV (94%), with 71% of signs right. In GaN the Fermi level always came out too near the valence band, by up to 1.2 eV. In our own tests, HSE06 in the whole stack differed from its edges alone by a mean of 0.15 eV, and by up to 0.7 (25%). An electrode twice as thick moved two stacks' barriers by up to 0.07 eV (3%), and Quantum ESPRESSO matched VASP's PBEsol barriers to a mean of 0.01 eV (under 1%). These energies have no measured values to be checked against. Faces of nearly the same energy can have very different barriers, and the search can miss a lower one. Between HfO₂, Hf₀.₅Zr₀.₅O₂ and ZrO₂ on one electrode, beyond the usual shift between those films, 30% of the barriers differed by over 0.25 eV (14% of their mean), and the worst by 2.5 eV, which can reverse the change on switching. So such a difference may come from the face that was found, and not from the film or electrode.", "numerical_checks": "The relaxation took 8 DFT points, and left a largest force of 0.023 eV/Å. A single point with spin ended with no moment over 0.05 µB. A finer k-mesh moves PBEsol's barriers by up to 0.000 eV (0.0% of its gap), and the voltage across the film from 0.011 to 0.011 V.", "the_film's_bulk": {"lattice": "held at the film's in the plane", "atoms_in_its_cell": 12, "that_cell's_r²SCAN+rVV10_edges_A": [5.269, 5.059, 5.077], "angles_deg": [90.0, 90.0, 90.0], "gaps_eV": {"r²SCAN+rVV10": 4.65, "PBEsol": 4.06, "LDA": 4.02, "RPBE": 4.16, "TASK": 5.35, "HSE06": 5.77}, "the_polar_phase's_r²SCAN+rVV10_polarisation_across_the_film_uC_per_cm2": 54.3, "its_PBEsol_optical_permittivity": 5.43}, "the_electrodes": {"crystal": "rock-salt TiN", "face": "N-ended TiN(111)", "r²SCAN+rVV10_bulk_a_b_c_A": [4.222, 4.222, 4.222], "principal_strains_to_fit_the_film_percent": [1.9, 1.7], "atomic_planes": 11, "atoms_in_its_first_plane": {"N": 10}}, "against_the_polar_film": {"about": "Both capacitors have the same atoms and the polar bulk's lattice in the plane, and each has its own lowest interfaces.", "this_film": "It stays tetragonal.", "the_polar_film": "It stays polar, with 132% of the bulk's polarisation across its middle.", "energy_over_the_polar_capacitor_meV_per_formula_unit": {"r²SCAN+rVV10": 106.0, "PBEsol": 87.0, "LDA": 134.0, "RPBE": -46.0, "the_methods_agree_in_sign": "no", "PBEsol_on_a_finer_k-mesh": 86.0}, "the_same_for_the_bulk_crystals_in_that_plane_meV_per_formula_unit": {"r²SCAN+rVV10": 33.0, "PBEsol": 36.0, "LDA": 33.0, "RPBE": 43.0}, "what_the_two_interfaces_and_the_field_add_to_that_difference_J_per_m2": {"r²SCAN+rVV10": 0.7, "PBEsol": 0.49, "LDA": 0.97, "RPBE": -0.85}}, "the_film": {"outcome": "It stays tetragonal.", "between_the_outermost_cation_planes_A": 18.93, "barriers_at_the_bottom_and_top_eV": {"HSE06's edges on r²SCAN+rVV10's line-up": {"for_electrons": [2.2, 2.2], "for_holes": [3.55, 3.54]}, "r²SCAN+rVV10": {"for_electrons": [1.78, 1.78], "for_holes": [2.85, 2.84]}, "PBEsol": {"for_electrons": [1.56, 1.57], "for_holes": [2.48, 2.46]}, "LDA": {"for_electrons": [1.54, 1.54], "for_holes": [2.46, 2.45]}, "RPBE": {"for_electrons": [1.59, 1.6], "for_holes": [2.54, 2.53]}, "TASK": {"for_electrons": [2.06, 2.07], "for_holes": [3.26, 3.26]}, "PBEsol_on_a_finer_k-mesh": {"for_electrons": [1.56, 1.57], "for_holes": [2.48, 2.46]}}, "upward_field_in_the_film_MV_per_cm": {"r²SCAN+rVV10": 0.0, "PBEsol": 0.1, "LDA": 0.0, "RPBE": 0.1, "TASK": 0.0}, "r²SCAN+rVV10_in_the_middle": {"upward_polarisation_of_its_structure_at_no_field_uC_per_cm2": -3.1, "upward_displacement_field_uC_per_cm2": -3.1, "strain_across_the_film_percent": 0.3}, "r²SCAN+rVV10_cation_planes_from_the_bottom": {"height_A": [0.0, 3.19, 5.73, 8.3, 10.83, 13.38, 15.92, 18.93], "cations'_offset_above_their_layer's_anions_A": [null, 0.13, -0.02, -0.01, -0.02, 0.0, -0.16, null], "that_offset_in_the_bulk_A": [0.0, 0.0, 0.0, 0.0, 0.0, 0.0, 0.0, 0.0], "states_at_the_Fermi_level_per_eV_and_cation": [0.0086, 9.3e-05, 6.5e-06, 6.2e-07, 3.7e-07, 4.1e-06, 6.6e-05, 0.0092], "nearest_phase_of_each_pair_of_neighbouring_layers": ["tetragonal, but distorted", "tetragonal", "tetragonal", "tetragonal", "tetragonal", "tetragonal", "tetragonal, but distorted"], "cations'_mean_Bader_charge_e": [2.6, 2.66, 2.68, 2.68, 2.68, 2.69, 2.65, 2.6]}, "r²SCAN+rVV10_interfaces": {"bottom": {"outermost_cations_to_the_electrode's_first_plane_A": 3.03, "that_plane's_buckling_A": 0.38, "outermost_non-metals'_heights_beyond_those_cations_A": {"O": [0.37, 0.48, 0.5, 0.53, 0.59, 0.74]}, "contacts_from_the_film_to_the_electrode": [{"pair": "O–Ti", "per_nm2": 6.3, "shortest_and_mean_A": [1.88, 1.97]}, {"pair": "Zr–N", "per_nm2": 7.5, "shortest_and_mean_A": [2.07, 2.32]}, {"pair": "Zr–Ti", "per_nm2": 18.8, "shortest_and_mean_A": [2.83, 3.39]}], "the_film_is_reconstructed_here": "Its outermost cations lie up to 2.7 Å from the bulk's sites, and its atoms under the outermost cations lie up to 2.3 Å from the bulk's sites.", "Bader_charge_of_the_electrode's_nearer_half_e_per_nm2": -0.21, "outermost_non-metals'_mean_Bader_charges_e": {"O": -1.28}, "search": "PET-MAD relaxed 192 structures, and DFT tried 3. In J/m² over the chosen one they had 0.00, 0.02, 0.10 in r²SCAN+rVV10, roughly, and 0.00, 0.04, 0.10 on PET-MAD."}, "top": {"outermost_cations_to_the_electrode's_first_plane_A": 3.2, "that_plane's_buckling_A": 0.27, "outermost_non-metals'_heights_beyond_those_cations_A": {"O": [0.32, 0.41, 0.68, 0.71, 0.74, 0.77]}, "contacts_from_the_film_to_the_electrode": [{"pair": "O–Ti", "per_nm2": 3.8, "shortest_and_mean_A": [1.88, 1.89]}, {"pair": "Zr–N", "per_nm2": 3.8, "shortest_and_mean_A": [2.05, 2.21]}, {"pair": "Zr–Ti", "per_nm2": 13.8, "shortest_and_mean_A": [3.0, 3.48]}], "the_film_is_reconstructed_here": "Its outermost cations lie up to 2.7 Å from the bulk's sites, and its atoms under the outermost cations lie up to 2.3 Å from the bulk's sites.", "Bader_charge_of_the_electrode's_nearer_half_e_per_nm2": 0.12, "outermost_non-metals'_mean_Bader_charges_e": {"O": -1.28}, "search": "PET-MAD relaxed 192 structures, and DFT tried 4. In J/m² over the chosen one they had 0.00, 0.05, 0.05, 0.08 in r²SCAN+rVV10, roughly, and 0.00, 0.02, 0.03, 0.25 on PET-MAD."}}, "r²SCAN+rVV10_structure": {"formula": "O96Zr48N60Ti50", "cell_A": [[5.269, 0.0, 0.0], [0.0, 15.177, 0.0], [0.246, 4.542, 36.994]], "only_these_atoms_are_printed": "those from 0.7 Å inside the outermost cations' planes to 3.7 Å outside", "atoms_x_y_z_A": "N 3.10 12.85 -3.29; N 3.00 9.83 -3.15; N 0.48 11.28 -3.14; N 0.58 14.26 -3.11; N 0.32 2.26 -3.00; N 0.48 8.47 -2.98; N 2.95 6.79 -2.93; N 3.03 3.60 -2.92; N 2.65 0.76 -2.92; N 0.30 5.29 -2.91; Ti 4.77 6.91 -2.39; Ti 2.08 5.20 -2.35; Ti 1.01 0.41 -1.87; Zr 1.64 10.18 -1.63; Zr 3.58 2.19 -1.30; O 4.71 0.63 -0.74; O 2.49 11.59 -0.59; O 4.56 6.78 -0.53; O 1.92 5.52 -0.50; O 1.84 1.73 -0.48; O 1.61 14.33 -0.37; O 1.80 8.69 -0.32; O 4.50 3.63 -0.20; Zr 2.81 7.32 0.55; Zr 0.17 5.11 0.59; Zr 4.90 7.75 18.52; Zr 2.41 10.07 18.54; Zr 5.21 2.60 18.57; Zr 2.49 0.72 18.62; Zr 2.72 4.63 18.62; O 3.99 6.01 19.24; O 3.34 2.70 19.34; O 0.71 1.01 19.37; O 3.25 11.56 19.42; O 0.71 9.48 19.61; O 3.34 8.49 19.63; O 3.39 14.59 19.67; O 0.92 4.07 19.69; Zr 3.87 12.98 20.68; Ti 0.61 9.90 21.44; Ti 3.25 8.22 21.50; Ti 0.69 3.89 21.57; N 4.97 11.50 21.98; N 2.41 9.83 22.02; N 5.04 8.33 22.04; N 5.06 2.28 22.09; N 2.31 6.73 22.13; N 2.47 3.81 22.15; N 2.48 12.85 22.18; N 5.01 14.30 22.18; N 5.01 5.39 22.22; N 2.42 0.75 22.25"}}, "notes_on_the_results": {"doubts": ["In this stack, the bottom electrode's plane 2, counted from the film, rearranged, with atoms 1.0 Å (rms) from its crystal's sites.", "In this stack, the top electrode's plane 2, counted from the film, rearranged, with atoms 0.7 Å (rms) from its crystal's sites.", "In the capacitor that it's compared with, the bottom electrode's plane 2, counted from the film, rearranged, with atoms 0.7 Å (rms) from its crystal's sites."]}, "run_times": ["r²SCAN+rVV10 relaxation of the film's bulk crystal in VASP, 2 runs (12 atoms): 286 to 608 s each on 32 vCPUs (AMD EPYC).", "r²SCAN+rVV10, PBEsol, LDA, RPBE, TASK band edges of the film's bulk crystal in VASP, 2 runs (12 atoms): 91 to 92 s each on 32 vCPUs (AMD EPYC).", "HSE06 band edges of the film's bulk crystal in VASP, 2 runs (12 atoms): 2,387 to 3,294 s each on 32 vCPUs (AMD EPYC).", "r²SCAN+rVV10 Berry phases and PBEsol optical permittivity of the film's bulk crystal in VASP (12 atoms): 736 s on 32 vCPUs (AMD EPYC).", "r²SCAN+rVV10 relaxation of an electrode's bulk crystal in VASP (8 atoms): 752 s on 16 vCPUs (AMD EPYC).", "search for an interface's structure with the learned potential PET-MAD, 4 runs (182 atoms): 1,087 to 1,600 s each on 32 vCPUs (AMD EPYC, Intel Xeon).", "first relaxation of a capacitor with the learned potential PET-MAD, 15 runs (218 to 254 atoms): 21 to 48 s each on 8 vCPUs (AMD EPYC, Intel Xeon).", "r²SCAN+rVV10 relaxation of a capacitor in VASP, with steps from PET-MAD, 16 runs (218 to 254 atoms): 3,290 to 18,310 s each on 32 vCPUs (AMD EPYC, Intel Xeon).", "r²SCAN+rVV10 single point of a capacitor in VASP, with Bader charges by critic2, 2 runs (254 atoms): 3,053 to 3,594 s each on 32 vCPUs (AMD EPYC).", "PBEsol, LDA, RPBE single points of a capacitor in VASP, 2 runs (254 atoms): 3,868 to 4,915 s each on 32 vCPUs (AMD EPYC).", "PBEsol single point of a capacitor in VASP, 2 runs (254 atoms): 3,777 to 6,119 s each on 32 vCPUs (AMD EPYC).", "r²SCAN+rVV10 single point of a capacitor with spin in VASP, 2 runs (254 atoms): 6,322 to 8,592 s each on 32 vCPUs (AMD EPYC).", "TASK single point of a capacitor in VASP, 2 runs (254 atoms): 3,099 to 4,056 s each on 32 vCPUs (AMD EPYC).", "r²SCAN+rVV10 band edges and Berry phase of a crystal that repeats the film's middle in VASP, 2 runs (12 atoms): 73 to 102 s each on 32 vCPUs (AMD EPYC, Intel Xeon)."]}